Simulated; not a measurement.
{"series": "Adsorption of F on NHx-ended nitrides", "what_changes": "the nitride", "about": "These values are gathered from the members' own records, and the series may have further members that aren't given here. A pair of members is compared in the methods that have both. The methods disagree on it if two put it in opposite orders, each by more than any stated margin, and it's otherwise too close to tell if one is within that margin. Signs are counted likewise. A percentage is null where the mean size is within the margin. Agreement between methods doesn't show that they're right.", "quantities": [{"quantity": "adsorption energy, in eV", "methods_and_checks": ["Plane-wave PAW DFT, with one adsorbate in a periodic slab's cell. A learned potential proposed the poses, r²SCAN+rVV10 relaxed the best, and the other functionals took its lowest structure, which they relaxed again on metals and left as it was elsewhere, so another form may be lower in them. Each value is for the lowest structure found in which the adsorbate stays whole, counted from the clean slab and the free adsorbate, and is negative for binding. A member that reacted in every start, or in effect in its lowest structure, is missing. Reactions weren't searched for and no barrier was calculated, so a member with no remark on a lower product may be only metastable too. Members can also differ in their cell, as each one's coverage shows, and unlike surfaces in their slab's thickness and in how fully they're ended."], "members": [{"member": "AlN(0001), with NH₂ on three in four of the top Al atoms and NH₃ on the rest", "note": "1.0 per nm²; hydrogen-bonded; its class is unchecked against measurements", "r²SCAN+rVV10": -2.35, "rev-vdW-DF2": -2.63, "RPBE-D3": -2.36, "HSE06-D3": -2.04, "ωB97M-V": -1.85}, {"member": "TiN(111), with a full layer of NH in the places of the next N", "note": "1.1 per nm²; F bonded to the surface's Ti at 1.78 Å, with 3 Ti–N bonds of the slab opened; its class is unchecked against measurements", "r²SCAN+rVV10": -4.37, "rev-vdW-DF2": -4.38, "vdW-DF2": -4.91, "RPBE": -4.34}, {"member": "GaN(0001), with NH₂ on three in four of the top Ga atoms and NH₃ on the rest", "note": "1.0 per nm²; hydrogen-bonded; the search also met a lower product of a reaction, at -2.15 eV in r²SCAN+rVV10; its class is unchecked against measurements", "r²SCAN+rVV10": -2.11, "rev-vdW-DF2": -2.33, "RPBE-D3": -2.07, "HSE06-D3": -1.82, "ωB97M-V": -1.67}, {"member": "θ-TaN(0001), with a full layer of NH in the places of the next N", "note": "1.1 per nm²; F bonded to the surface's Ta at 1.92 Å, with 3 Ta–N bonds of the slab opened; the search also met a lower product of a reaction, at -3.56 eV in r²SCAN+rVV10; its class is unchecked against measurements; its own record has a doubt", "r²SCAN+rVV10": -3.5, "rev-vdW-DF2": -3.62, "vdW-DF2": -4.02, "RPBE": -3.38}], "agreement": {"margin": 0.05, "all methods": {"on_each_member's_sign": {"agree": 4, "disagree": 0}, "on_each_pair's_order": {"agree": 6, "disagree": 0}}, "rev-vdW-DF2 against r²SCAN+rVV10": {"on_each_member's_sign": {"agree": 4, "disagree": 0}, "on_each_pair's_order": {"agree": 6, "disagree": 0}, "mean_difference": -0.157, "mean_absolute_difference_as_percent_of_the_mean_size": 5.1, "mean_absolute_difference_in_changes_between_members_as_percent_of_their_mean_size": 11.5}, "RPBE-D3 against r²SCAN+rVV10": {"on_each_member's_sign": {"agree": 2, "disagree": 0}, "on_each_pair's_order": {"agree": 1, "disagree": 0}, "mean_difference": 0.015, "mean_absolute_difference_as_percent_of_the_mean_size": 1.1, "mean_absolute_difference_in_changes_between_members_as_percent_of_their_mean_size": 20.8}, "HSE06-D3 against r²SCAN+rVV10": {"on_each_member's_sign": {"agree": 2, "disagree": 0}, "on_each_pair's_order": {"agree": 1, "disagree": 0}, "mean_difference": 0.3, "mean_absolute_difference_as_percent_of_the_mean_size": 13.5, "mean_absolute_difference_in_changes_between_members_as_percent_of_their_mean_size": 8.3}, "ωB97M-V against r²SCAN+rVV10": {"on_each_member's_sign": {"agree": 2, "disagree": 0}, "on_each_pair's_order": {"agree": 1, "disagree": 0}, "mean_difference": 0.47, "mean_absolute_difference_as_percent_of_the_mean_size": 21.1, "mean_absolute_difference_in_changes_between_members_as_percent_of_their_mean_size": 25.0}, "vdW-DF2 against r²SCAN+rVV10": {"on_each_member's_sign": {"agree": 2, "disagree": 0}, "on_each_pair's_order": {"agree": 1, "disagree": 0}, "mean_difference": -0.53, "mean_absolute_difference_as_percent_of_the_mean_size": 13.5, "mean_absolute_difference_in_changes_between_members_as_percent_of_their_mean_size": 2.3}, "RPBE against r²SCAN+rVV10": {"on_each_member's_sign": {"agree": 2, "disagree": 0}, "on_each_pair's_order": {"agree": 1, "disagree": 0}, "mean_difference": 0.075, "mean_absolute_difference_as_percent_of_the_mean_size": 1.9, "mean_absolute_difference_in_changes_between_members_as_percent_of_their_mean_size": 10.3}}}]}